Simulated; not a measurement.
{"material": "Ti2InC", "structure_type": "space group P6_3/mmc", "space_group": "P6_3/mmc (194)", "method": "Plane-wave PAW DFT, on a perfect, fully ordered crystal. r²SCAN, PBEsol and RPBE each relaxed it at 0 K within its space group, and searched its primitive cell for a lower electronic or magnetic state. Each keeps its own lattice. The main method is r²SCAN, whose lattice and moments any further method takes, with no such search. Spin–orbit coupling is left out unless it's named. The values are thermal means at 295 K over the interpolated bands' Fermi surface, of both spins. ρλ is the resistivity times the mean free path if every state has the same path, and at equal specularity and reflection a lower one usually means that walls and grain boundaries cost less. Its mean is that of the mean conductivity. The ballistic conductance is per area of the named plane. Sheets are counted in the double-zone scheme where the space group sticks bands together. A separate HSE06 run did search for a lower state, and the doubts give its result. These values have no lab check of their own.", "conventional_cell_by_method": {"r²SCAN": {"a_A": 3.1316, "c_A": 14.1413}, "PBEsol": {"a_A": 3.1076, "c_A": 14.0328}, "RPBE": {"a_A": 3.1671, "c_A": 14.3439}}, "primitive_cell_in_r²SCAN": {"vectors_A": [[3.1316, 0.0, 0.0], [-1.5658, 2.7121, 0.0], [0.0, 0.0, 14.1413]], "fractional_sites": [["Ti", 0.3333, 0.6667, 0.5785], ["Ti", 0.6667, 0.3333, 0.0785], ["Ti", 0.6667, 0.3333, 0.4215], ["Ti", 0.3333, 0.6667, 0.9215], ["In", 0.3333, 0.6667, 0.25], ["In", 0.6667, 0.3333, 0.75], ["C", 0.0, 0.0, 0.0], ["C", 0.0, 0.0, 0.5]]}, "by_method": {"r²SCAN": {"rho_lambda_1e-16_ohm_m2": {"along a": 14.5, "along c": 76.9, "mean": 19.8}, "ballistic_conductance_1e15_S_m2": {"(0001)": 0.142, "(10-10)": 0.466, "(11-20)": 0.437, "(10-11)": 0.46, "mean over all planes": 0.379}, "area_of_both_spins_per_A2": 15.4, "mean_speed_1e5_m_s": 5.32, "states_per_eV_and_atom": 0.28}, "PBEsol": {"rho_lambda_1e-16_ohm_m2": {"along a": 14.4, "along c": 73.1, "mean": 19.7}, "ballistic_conductance_1e15_S_m2": {"(0001)": 0.155, "(10-10)": 0.469, "(11-20)": 0.441, "(10-11)": 0.463, "mean over all planes": 0.381}, "area_of_both_spins_per_A2": 15.5, "mean_speed_1e5_m_s": 5.06, "states_per_eV_and_atom": 0.293}, "RPBE": {"rho_lambda_1e-16_ohm_m2": {"along a": 15.1, "along c": 80.7, "mean": 20.7}, "ballistic_conductance_1e15_S_m2": {"(0001)": 0.144, "(10-10)": 0.448, "(11-20)": 0.42, "(10-11)": 0.442, "mean over all planes": 0.363}, "area_of_both_spins_per_A2": 14.8, "mean_speed_1e5_m_s": 4.86, "states_per_eV_and_atom": 0.309}, "r²SCAN with spin–orbit coupling": {"rho_lambda_1e-16_ohm_m2": {"along a": 14.5, "along c": 78.5, "mean": 19.9}, "ballistic_conductance_1e15_S_m2": {"(0001)": 0.14, "(10-10)": 0.465, "(11-20)": 0.436, "(10-11)": 0.46, "mean over all planes": 0.378}, "area_of_both_spins_per_A2": 15.4, "mean_speed_1e5_m_s": 5.3, "states_per_eV_and_atom": 0.281}, "LAK": {"rho_lambda_1e-16_ohm_m2": {"along a": 14.3, "along c": 77.7, "mean": 19.6}, "ballistic_conductance_1e15_S_m2": {"(0001)": 0.138, "(10-10)": 0.471, "(11-20)": 0.442, "(10-11)": 0.466, "mean over all planes": 0.383}, "area_of_both_spins_per_A2": 15.6, "mean_speed_1e5_m_s": 5.55, "states_per_eV_and_atom": 0.27}, "TASK": {"rho_lambda_1e-16_ohm_m2": {"along a": 14.5, "along c": 76.9, "mean": 19.9}, "ballistic_conductance_1e15_S_m2": {"(0001)": 0.14, "(10-10)": 0.463, "(11-20)": 0.434, "(10-11)": 0.458, "mean over all planes": 0.377}, "area_of_both_spins_per_A2": 15.4, "mean_speed_1e5_m_s": 5.61, "states_per_eV_and_atom": 0.266}, "HSE06": {"rho_lambda_1e-16_ohm_m2": {"along a": 14.5, "along c": 82.8, "mean": 19.9}, "ballistic_conductance_1e15_S_m2": {"(0001)": 0.134, "(10-10)": 0.465, "(11-20)": 0.435, "(10-11)": 0.459, "mean over all planes": 0.376}, "area_of_both_spins_per_A2": 15.3, "mean_speed_1e5_m_s": 6.64, "states_per_eV_and_atom": 0.221}}, "mean_rho_lambda": {"range_across_methods_as_percent_of_their_mean": 5.4, "over_copper's_in_the_same_functional": {"r²SCAN": 3.01, "PBEsol": 3.02, "RPBE": 2.99, "r²SCAN with spin–orbit coupling": 3.02, "LAK": 2.97, "TASK": 3.03, "HSE06": 3.03}}, "sheets_in_r²SCAN_at_0_K_with_at_least_1_percent_of_the_area": [{"copies": 1, "form": "open", "percent_of_the_area": 60.0, "mean_speed_1e5_m_s": 5.59}, {"copies": 1, "form": "open", "percent_of_the_area": 30.0, "mean_speed_1e5_m_s": 4.41}, {"copies": 2, "form": "closed, around electrons", "percent_of_the_area": 8.6, "mean_speed_1e5_m_s": 6.66}, {"copies": 6, "form": "closed, around holes", "percent_of_the_area": 1.1, "mean_speed_1e5_m_s": 4.59}], "percent_of_the_projected_states_within_0.1_eV_of_the_Fermi_level_in_r²SCAN": {"Ti s": 1, "Ti p": 1, "Ti d": 84, "In s": 3, "In p": 9, "In d": 1, "C p": 2}, "notes_on_the_results": {"doubts": ["In HSE06 the program warned of a possible lower state, with a gap or unpaired spins, though true metals can get that warning too. A search of the primitive cell found none."]}, "run_times": ["r²SCAN relaxation of the crystal, with a search for lower electronic states, in the DFT code (8 atoms): 74 s on 32 vCPUs (AMD EPYC 9755).", "PBEsol relaxation of the crystal, with a search for lower electronic states, in the DFT code (8 atoms): 44 s on 32 vCPUs (Intel Xeon).", "RPBE relaxation of the crystal, with a search for lower electronic states, in the DFT code (8 atoms): 45 s on 32 vCPUs (AMD EPYC).", "r²SCAN Fermi surface, in the DFT code (8 atoms): 24 s on 16 vCPUs (Intel Xeon 6975P-C).", "PBEsol Fermi surface, in the DFT code (8 atoms): 11 s on 16 vCPUs (Intel Xeon 6975P-C).", "RPBE Fermi surface, in the DFT code (8 atoms): 14 s on 16 vCPUs (Intel Xeon 6975P-C).", "r²SCAN with spin–orbit coupling Fermi surface, in the DFT code (8 atoms): 52 s on 16 vCPUs (AMD EPYC 9755).", "LAK Fermi surface, in the DFT code (8 atoms): 25 s on 16 vCPUs (AMD EPYC 9755).", "TASK Fermi surface, in the DFT code (8 atoms): 27 s on 16 vCPUs (Intel Xeon 6975P-C).", "HSE06 Fermi surface, in the DFT code (8 atoms): 51 s on 16 vCPUs (Intel Xeon 6975P-C).", "HSE06 Fermi surface after a search for lower electronic states, in the DFT code (8 atoms): 260 s on 16 vCPUs (AMD EPYC 9R45)."]}